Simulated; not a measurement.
{"material": "amorphous Sb₂₃Se₇₇", "family": "chalcogenide glasses", "design": {"Ge": 0, "As": 0, "Sb": 23, "Si": 0, "Ga": 0, "chalcogens": {"Se": 100}}, "nominal_atomic_percent": {"Sb": 23, "Se": 77.0}, "method": "One small cell of this glass. Two learned potentials were used, both NEPs fitted to r²SCAN-D3. The second is the first, fitted further with 1,739 structures of Sb with S, Se or Te. The second quenched this cell from the melt, at the density of its own larger glasses. The first's quench, which is also among the runs, only gave the glass's own record its density. r²SCAN-D3 in the DFT code relaxed the atoms without spin, with the volume held, and HSE06 was run on the result. A gap lies between a cell's highest filled and lowest empty levels at Γ. The gap without tail states leaves about four orbitals per hundred atoms out of each band. The formation energy is from the elements' crystals, with no correction. The quench is many orders of magnitude faster than any real melt's, and the glass has no hydrogen or pores, so a deposited film may be denser or lighter. This composition may crystallise or unmix when it is really melted. The potentials' structures are approximate, which can leave the gaps a little too narrow, and the second's haven't been compared with measurements. No glass with Sb and without Ge was compared with measurements.", "check_against_measurements": "None of these values has been checked against measurements.", "atoms_in_the_cell": {"Sb": 18, "Se": 61}, "shows_crystalline_order": false, "formation_energy_ev_per_atom": -0.062, "r2scan_gap_ev": null, "r2scan_gap_without_tail_states_ev": 1.576, "hse06_gap_ev": null, "hse06_gap_without_tail_states_ev": 2.059, "relaxation": {"converged": true, "largest_force_left_ev_per_angstrom": 0.064}, "structure_from_the_learned_potential": {"cubic_cell_side_angstrom": 13.515, "positions_angstrom": {"Sb": [[7.857, 10.321, 11.042], [11.293, 3.65, 1.282], [7.019, 4.332, 7.363], [5.315, 4.65, 2.983], [0.153, 1.595, 10.728], [0.025, 0.359, 1.7], [8.255, 1.54, 2.615], [13.23, 0.011, 5.758], [5.192, 8.795, 4.659], [10.508, 8.959, 8.456], [9.782, 2.436, 10.087], [5.24, 2.292, 13.463], [7.83, 5.759, 12.157], [12.058, 5.038, 11.402], [10.029, 1.759, 5.978], [3.068, 7.405, 1.855], [6.475, 11.529, 1.113], [8.484, 0.306, 12.52]], "Se": [[1.523, 7.206, 10.42], [2.035, 0.848, 3.346], [13.233, 10.516, 0.003], [2.264, 1.639, 9.122], [0.409, 3.668, 1.01], [8.682, 10.771, 7.848], [9.628, 8.392, 10.841], [10.952, 10.022, 0.222], [12.724, 7.467, 10.646], [8.191, 0.313, 4.871], [2.637, 3.949, 9.306], [11.182, 1.983, 12.794], [5.166, 7.592, 10.18], [4.556, 8.666, 12.197], [13.483, 6.332, 5.748], [0.986, 4.355, 12.333], [5.594, 5.37, 10.773], [4.879, 3.119, 6.366], [3.569, 12.388, 7.121], [6.072, 12.69, 12.304], [0.121, 10.328, 5.241], [7.654, 3.456, 13.432], [9.797, 12.083, 11.163], [8.118, 1.975, 7.946], [3.24, 4.634, 7.122], [7.307, 7.99, 3.359], [10.155, 5.376, 4.351], [0.473, 11.308, 2.068], [2.173, 0.726, 12.976], [7.219, 8.928, 7.508], [1.729, 11.874, 10.188], [2.681, 8.709, 7.158], [11.036, 13.177, 7.139], [6.363, 11.206, 4.808], [10.236, 10.284, 3.66], [3.804, 9.743, 2.687], [7.648, 9.491, 0.018], [13.039, 12.589, 10.287], [13.459, 5.878, 3.433], [0.665, 9.842, 7.484], [3.536, 6.182, 4.138], [8.939, 12.738, 1.403], [0.121, 2.609, 6.079], [11.372, 5.6, 6.391], [10.661, 8.607, 2.058], [0.533, 7.879, 2.393], [9.292, 4.995, 10.045], [2.208, 8.544, 12.245], [8.874, 7.284, 7.264], [5.685, 1.177, 2.296], [2.631, 12.078, 12.368], [1.347, 2.968, 4.081], [10.982, 5.926, 0.089], [11.719, 0.368, 3.656], [4.254, 10.316, 7.955], [3.773, 4.177, 0.943], [6.396, 6.672, 1.659], [11.482, 9.335, 5.366], [12.048, 2.78, 8.894], [4.393, 12.449, 4.89], [8.114, 4.282, 4.877]]}}, "structure_relaxed_by_dft": {"cubic_cell_side_angstrom": 13.515, "positions_angstrom": {"Sb": [[7.648, 10.647, 10.921], [11.037, 3.694, 1.417], [7.344, 4.12, 7.138], [5.416, 4.706, 2.773], [0.236, 1.917, 10.929], [0.701, 0.297, 1.073], [8.503, 1.391, 2.459], [13.481, 12.683, 5.371], [5.271, 8.953, 4.594], [9.582, 9.323, 7.886], [9.583, 2.451, 10.209], [5.353, 2.403, 13.35], [7.762, 5.83, 11.979], [12.138, 5.418, 11.606], [10.691, 1.534, 5.541], [2.977, 7.291, 1.985], [6.325, 11.726, 0.831], [8.811, 0.428, 12.571]], "Se": [[1.19, 7.222, 9.938], [2.379, 0.593, 3.101], [13.393, 9.855, 0.318], [2.096, 0.945, 9.344], [0.159, 4.054, 1.493], [7.835, 11.325, 7.799], [9.222, 8.545, 10.324], [11.045, 9.866, 0.246], [12.56, 7.844, 10.631], [8.132, 0.92, 4.928], [3.668, 2.675, 9.387], [11.315, 2.081, 12.931], [4.968, 6.622, 9.367], [4.435, 8.598, 10.554], [13.359, 5.842, 6.637], [0.681, 5.594, 13.299], [5.462, 5.007, 10.978], [5.27, 3.038, 5.936], [4.926, 13.444, 7.003], [6.263, 13.065, 12.062], [0.472, 8.954, 4.523], [7.646, 3.731, 0.031], [9.842, 12.113, 11.104], [8.094, 1.841, 8.124], [3.651, 3.951, 7.397], [7.103, 7.771, 3.122], [9.887, 6.258, 5.175], [0.403, 11.402, 1.995], [3.033, 13.387, 13.371], [6.146, 9.643, 7.796], [1.271, 11.547, 10.734], [2.648, 10.464, 7.361], [11.07, 12.552, 6.28], [6.627, 11.193, 4.29], [10.463, 10.321, 3.811], [3.589, 9.667, 2.724], [7.474, 9.624, 13.325], [13.163, 12.916, 11.678], [13.393, 5.229, 4.472], [0.499, 11.366, 7.594], [3.623, 6.025, 4.155], [8.832, 12.475, 1.443], [0.495, 1.579, 6.217], [10.957, 6.175, 7.217], [10.288, 8.682, 2.093], [0.202, 7.27, 2.946], [9.338, 5.046, 10.008], [2.594, 7.842, 11.782], [7.637, 7.988, 6.753], [5.823, 1.289, 2.16], [2.778, 11.217, 12.575], [1.628, 2.438, 4.282], [10.533, 5.969, 0.023], [11.526, 1.192, 3.111], [4.161, 11.756, 8.587], [3.665, 4.021, 1.02], [5.87, 6.885, 1.328], [11.769, 9.096, 5.315], [11.899, 2.147, 9.066], [4.742, 12.517, 4.913], [8.804, 4.133, 4.918]]}}, "notes_on_the_results": {"why_null": "Values of r2scan_gap_ev and hse06_gap_ev that aren't known to be sound are left out."}, "run_times": ["the first learned potential's quench at 0.5 K/ps in LAMMPS, 4 melts to a run, 4 runs (400 atoms): 6,421 to 6,570 s each on 4 vCPUs (AMD EPYC).", "the second learned potential's quench at 0.5 K/ps in LAMMPS, 16 melts to a run: 4,441 s on 16 vCPUs (Intel Xeon).", "the second learned potential's quench of small cells in LAMMPS, 6 cells to a run: 155 s on 8 vCPUs (AMD EPYC).", "r²SCAN-D3 relaxation of the atoms in the DFT code, 6 cells to a run: 281 s on 16 vCPUs (AMD EPYC).", "HSE06 single point, 6 cells to a run: 548 s on 16 vCPUs (Intel Xeon).", "r²SCAN-D3 single point, 6 cells to a run: 82 s on 16 vCPUs (Intel Xeon)."]}